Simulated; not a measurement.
{"series": "Local modes of C_Si(0) across hosts", "what_changes": "the host", "about": "These values are gathered from the members' own records, and the series may have further members that aren't given here. A pair of members is compared in the methods that have both. The methods disagree on it if two put it in opposite orders, each by more than any stated margin, and it's otherwise too close to tell if one is within that margin. Signs are counted likewise. A percentage is null where the mean size is within the margin. Agreement between methods doesn't show that they're right.", "quantities": [{"quantity": "the harmonic wavenumber of the highest local vibrational mode of the defect's light atoms and their neighbours, in cm⁻¹", "methods_and_checks": ["Plane-wave PAW DFT in VASP, by finite displacements, in cells of 64 to 224 sites. Each method relaxes the defect itself, on one fixed lattice. A mode counts as local only outside the host's phonon bands, so a defect with none may still vibrate faster than one whose mode lies in a gap between them. Another method's value is for the mode that is highest in r²SCAN, though it may not be that method's own highest. It's r²SCAN's value times their ratio, which may be from a smaller cell or fewer k-points. A small v is a vacancy. For modes of heavier atoms, r²SCAN passed a check against 45 measured lines in semiconductors, with none in an oxide. It found no mode for one. Its harmonic values of the rest were 2.0% off on average and 9% at worst, and its changes between defects in one host were 8% off, with the right sign in 269 of the 270 that were over 3%. HSE06 was about 2% off, and PBEsol and RPBE 3 to 4% too low."], "members": [{"member": "3C-SiC", "note": "In r²SCAN it lies in the gap between the host's phonon bands, from 644 to 743 cm⁻¹. It's mostly a motion of the atoms about the light ones.", "r²SCAN": 709.0, "HSE06": 728.0, "PBEsol": 716.0, "RPBE": 715.0}, {"member": "4H-SiC", "note": "In r²SCAN it lies in the gap between the host's phonon bands, from 627 to 740 cm⁻¹. It's mostly a motion of the atoms about the light ones. It probably has at least one mode outside the host's bands that wasn't calculated, and so isn't listed.", "r²SCAN": 718.0, "HSE06": 734.0, "PBEsol": 722.0, "RPBE": 722.0}, {"member": "silicon", "note": "In r²SCAN it lies 15% above the host's phonon bands. The light atom with the largest share is C (80%), which is nearest to Si at 2.02 Å and Si at 2.02 Å.", "r²SCAN": 595.0, "HSE06": 619.0, "PBEsol": 607.0, "RPBE": 592.0}, {"member": "α-quartz SiO₂", "note": "In r²SCAN it lies in the gap between the host's phonon bands, from 861 to 1062 cm⁻¹. The light atom with the largest share is C (41%), which is nearest to O at 1.38 Å and O at 1.38 Å.", "r²SCAN": 1028.0, "HSE06": 1061.0, "PBEsol": 1013.0, "RPBE": 982.0}, {"member": "β-Si₃N₄", "note": "In r²SCAN it lies in the gap between the host's phonon bands, from 735 to 854 cm⁻¹. The light atom with the largest share is C (45%), which is nearest to N at 1.53 Å and N at 1.54 Å.", "r²SCAN": 783.0, "HSE06": 828.0, "PBEsol": 808.0, "RPBE": 799.0}], "agreement": {"margin": 10.0, "all methods": {"on_each_member's_sign": {"agree": 5, "disagree": 0}, "on_each_pair's_order": {"agree": 9, "disagree": 0, "too_close_to_tell": 1}}, "HSE06 against r²SCAN": {"on_each_member's_sign": {"agree": 5, "disagree": 0}, "on_each_pair's_order": {"agree": 9, "disagree": 0, "too_close_to_tell": 1}, "mean_difference": 27.4, "mean_absolute_difference_as_percent_of_the_mean_size": 3.6, "mean_absolute_difference_in_changes_between_members_as_percent_of_their_mean_size": 7.7}, "PBEsol against r²SCAN": {"on_each_member's_sign": {"agree": 5, "disagree": 0}, "on_each_pair's_order": {"agree": 9, "disagree": 0, "too_close_to_tell": 1}, "mean_difference": 6.6, "mean_absolute_difference_as_percent_of_the_mean_size": 1.6, "mean_absolute_difference_in_changes_between_members_as_percent_of_their_mean_size": 9.4}, "RPBE against r²SCAN": {"on_each_member's_sign": {"agree": 5, "disagree": 0}, "on_each_pair's_order": {"agree": 9, "disagree": 0, "too_close_to_tell": 1}, "mean_difference": -4.6, "mean_absolute_difference_as_percent_of_the_mean_size": 2.0, "mean_absolute_difference_in_changes_between_members_as_percent_of_their_mean_size": 14.1}}}]}